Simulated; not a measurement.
{"film": "amorphous In–Ga–Zn oxide (In:Ga:Zn = 5:1:3)", "defect": "an added N₂ molecule", "series": "N₂ molecules in amorphous In–Ga–Zn oxide (In:Ga:Zn = 5:1:3), from site to site", "method": "Plane-wave PAW DFT in our DFT code, at the one k-point (¼, ¼, ¼) and at the film's own fixed lattice. r²SCAN found the structures, with the middle of a smooth cutoff at 330 eV in the searches and then at 540 eV. HSE06, DD-PBE0 and HISS are single points at those structures, at 510 eV. DD-PBE0 has 1/ε∞ = 0.255 of exact exchange, by the film's calculated ε∞, and HISS is a double range-separated hybrid. An even number of electrons was relaxed without spin, and then tested for a lower magnetic state in r²SCAN, but not in the hybrids. \"HSE06, relaxed\" is no single point, but has each structure converged again in HSE06. At each charge DFT relaxed starting structures about the site. Where a first round of those gave a form of the wanted sort, with an even number of electrons, a learned potential proposed more. The lowest form of that sort was taken, which needn't be the lowest in the cell. Where hops were searched, it then settled, step by step, into any lower minimum that it reaches with its charge kept, either over less than 0.2 eV or, if that minimum is no hop away, by a way no higher than its lowest hop. The film wasn't annealed about it. Only whole, neutral N₂ was searched. The first starts lay within about 3.5 Å of the chosen O, and were followed wherever they relaxed to. No dispersion correction was added, which would lower a molecule's energy in the film. Its turning and rattling are treated as harmonic vibrations, which is crude in a wide void. A hop moves the defect by over 1.5 Å, or changes which anions are bonded to each other. It keeps its charge all the way, and in r²SCAN has a barrier back of at least 0.15 eV. Ways on which the charge leaves for a band weren't aimed at, and don't count. A hop may only cross the void that it's in, and leaving that can take several times as much, so the lowest doesn't show how mobile it is. It starts beside its cell's widest void, so the barriers to leaving that are probably higher than those between narrower places. A hop's barrier is r²SCAN's highest saddle over the start, with no zero-point energy or correction for images. Where it has several, those within 0.1 eV of that one were tested too, and some lower ones, as where its prefactor is large. Its rate adds the waiting time over any of them that lengthens the wait by a quarter or more in some method. An untested one may still be the slowest. A rate is along that one way, and counts no time in any minimum but the start. A hop's end may fall further. A single hop may be undone, so these aren't the activation energies of diffusion. Climbing-image nudged elastic bands (NEBs) ran towards the likeliest neighbouring minima. A saddle was sought at each hump, and any that converged was relaxed down both sides, until saddles, or NEBs with no hump, joined the two ends, or a few rounds had run. The lowest hops found are given, with each sort of end in turn. Rates are from harmonic transition-state theory with quantum modes and no thermal expansion, times Skodje and Truhlar's tunnelling factor for a parabolic barrier. A prefactor is one saddle's rate divided by exp(−barrier/kT), so it includes the zero-point energy, which the barrier leaves out. Every method's rate has r²SCAN's prefactor, in which any other mode within 15 cm⁻¹ of zero counts as 15. The modes are the whole cell's, at the lower cutoff. Structures and charges are r²SCAN's. A way that was still unjoined after a few rounds of NEBs was dropped, unless those put it under every joined hop, in which case more were run. In, Ga and Zn count as bonded to O, F or N within 2.65, 2.35 and 2.5 Å, and to Cl within 0.35 more. Two anions are bonded within 2.1 Å, or 2.3 with Cl. A metal's count of O leaves out an added O₂. Its bond to O is broken or made if it passes that length by 0.15 Å on both sides.", "film's_making": "The film is modelled by 6 cubic, periodic and stoichiometric cells of 168 atoms, with no surface and no hydrogen of their own. A learned potential cooled each from a melt, at 10 K/ps from 1,900 to 700 K, at no pressure. 2 more of this film's cells were dropped for beginning to crystallise. r²SCAN relaxed the cells to zero pressure, though a cube keeps a shear stress of about 1 GPa, and aged them: it put a vacancy (neutral, and +2) or a proton at each O, or a hydride beside each metal atom, relaxed, undid that and relaxed again, and kept any form that was over 0.04 eV lower with no O–O or metal–metal bond. A wider search can still find lower ones. A sputtered or ALD film isn't made so, and its structure may differ.", "known_errors": "At 14 sites of seven such defects in two compositions, r²SCAN's search was repeated with about twice the starts and paths. Two, of F and Cl in an O's place, found lower starts and hadn't ended. Of the others' 14 lowest barriers, eight stayed within 0.05 eV, and six fell, by 3 to 23%, so a lower hop is often missed. Converged again in cells four times as large, in r²SCAN at the lower cutoff, 13 barriers moved by 0.06 eV (root mean square; 4% of their mean), and one of them by about 20%. Another, which moves 26 atoms, didn't converge there. At the same structures, 94 r²SCAN barriers, none of them O₂'s, differed in VASP by 0.05 eV (root mean square; 4% of their mean), and the oxide ion's by 9%. Against the RPA at the same structures, 131 barriers of F, Cl, N₂ and the oxide ion differed by 8% in r²SCAN, 4% in HSE06, 5% in DD-PBE0 and 14% in HISS (root mean squares, over their mean of 1.3 eV). These defects' prefactors weren't tested, and nor was the harmonic approximation.", "lab_check": "We know of no measured barrier or rate that is surely this defect's, so these values are unchecked.", "cell": {"atoms": "In40 Ga8 Zn24 O96", "side_Å": 12.97, "film's_density_g/cm³": 6.31}, "site": "cell 2, site 94, an O that was chosen beside its cell's widest void", "charges": [{"charge": "0", "start": {"it_is": "an N₂ molecule", "bonds": ["N–N at 1.100 Å"], "its_anions": [{"atom": "N", "its_metals_(and_how_many_O_each_has)": "Zn at 2.24 Å (3 O)", "Bader_charge_e": -0.15}, {"atom": "N", "its_metals_(and_how_many_O_each_has)": "none", "Bader_charge_e": 0.02}]}, "search": "12 relaxations at neighbouring places, 18 NEBs and 14 saddles, some of which may be the same", "hops": [{"hop": "N₂ moves to another place", "its_move_Å": 4.65, "saddles_on_the_way": 1, "film's_change": {"furthest_move": "N by 4.93 Å", "move_over_0.5_Å": "2 N, 2 Zn and 4 O", "bonds_broken": "2 In–O and 1 Zn–O", "bonds_made": "2 Zn–O"}, "saddle": {"its_unstable_mode_moves_most": "N", "bonds": ["N–N at 1.101 Å"], "its_anions": [{"atom": "N", "its_metals_(and_how_many_O_each_has)": "none", "Bader_charge_e": -0.07}, {"atom": "N", "its_metals_(and_how_many_O_each_has)": "none", "Bader_charge_e": -0.05}], "atoms_within_3.5_Å_of_the_moving_N_xyz": "N 0.00 0.00 0.00; N 0.02 0.58 0.93; O -0.36 1.91 -1.55; O 2.30 1.25 0.29; O -1.15 -2.43 -0.49; O 1.20 -1.68 1.79; In -1.02 -1.85 1.73; In -2.17 1.73 -0.24; O -2.63 -0.15 -1.11; In 2.76 -0.79 0.48; O -2.05 -0.10 2.08; Zn -1.48 -1.43 -2.16; O 2.15 -1.88 -1.32; In 0.90 3.06 -0.33", "imaginary_wavenumber_cm⁻¹": 56}, "end": {"it_is": "an N₂ molecule", "bonds": ["N–N at 1.097 Å"], "its_anions": [{"atom": "N", "its_metals_(and_how_many_O_each_has)": "none", "Bader_charge_e": -0.07}, {"atom": "N", "its_metals_(and_how_many_O_each_has)": "In at 2.59 Å (6 O)", "Bader_charge_e": -0.07}]}, "end_over_the_start_eV": {"r²SCAN": 0.47, "HSE06": 0.48, "DD-PBE0": 0.47, "HISS": 0.47}, "barrier_eV": {"r²SCAN": 0.95, "HSE06": 0.92, "DD-PBE0": 0.91, "HISS": 0.9}, "barrier's_range_across_methods": {"eV": 0.05, "percent_of_their_mean": 6}, "zero-point_change_eV": 0.03, "rates": {"100 °C": {"prefactor_THz": 0.12, "log10_of_the_rate_per_second": {"r²SCAN": -1.7, "HSE06": -1.3, "DD-PBE0": -1.2, "HISS": -1.0}, "range_in_decades": 0.7}, "250 °C": {"prefactor_THz": 0.14, "log10_of_the_rate_per_second": {"r²SCAN": 2.0, "HSE06": 2.3, "DD-PBE0": 2.3, "HISS": 2.5}, "range_in_decades": 0.5}, "400 °C": {"prefactor_THz": 0.14, "log10_of_the_rate_per_second": {"r²SCAN": 4.0, "HSE06": 4.3, "DD-PBE0": 4.3, "HISS": 4.4}, "range_in_decades": 0.4}}}], "barriers_of_the_other_hops_that_were_found,_in_r²SCAN_at_the_lower_cutoff_eV": [1.24], "notes": ["At the start, relaxing in HSE06 led to another structure, with a move of 0.8 Å, so that has no value."]}], "note_on_the_runs": "A run of rough relaxations has up to four, with the time of all and the steps of the longest.", "run_times": ["rough r²SCAN relaxations of a search, in our DFT code, 3 runs (170 atoms): 607 to 896 s each on 4 vCPUs (AMD EPYC, Intel Xeon).", "rough r²SCAN bands, with their saddles and descents, in our DFT code, 18 runs (170 atoms): 168 to 4,345 s each on 4 vCPUs (AMD EPYC, AMD EPYC 9755, Intel Xeon).", "r²SCAN saddle search and single point, in our DFT code (170 atoms): 326 s on 8 vCPUs (AMD EPYC 9755).", "single points in HSE06, DD-PBE0, HISS, with the search for lower states, in our DFT code, 2 runs (170 atoms): 40 to 42 s each on one H100.", "HSE06 saddle search and single point, in our DFT code (170 atoms): 38 s on one H100.", "r²SCAN relaxation and single point, in our DFT code (170 atoms): 309 s on 8 vCPUs (AMD EPYC 9755).", "HSE06 relaxation and single point, in our DFT code (170 atoms): 27 s on one H100.", "the whole cell's rough r²SCAN force constants, by finite differences, in our DFT code, 2 runs (170 atoms): 207 to 272 s each on one H100."]}